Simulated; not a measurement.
{"material": "I4₁/a NbO₂(100) on Fm-3m PbSe(110)", "family": "junctions of semiconductors and insulators", "design": {"substrate": "PbSe", "film": "NbO2", "fit": 1}, "method": "One abrupt interface between two stoichiometric slabs in vacuum, at 0 K, with the film strained to the substrate. Indices are on the axes of each space group's standard setting. Each crystal was relaxed beforehand in r²SCAN+rVV10 in VASP. The learned potential PET-MAD ranked its faces and endings, and with D3 chose the arrangement, and but for magnetic metals and some other magnets set the film's thinning and inner displacements and each slab's far face, which DFT holds as they are. r²SCAN+rVV10 in our DFT code (PAW, 480 eV, dipole correction) relaxed up to 6 Å on each side of the interface, and the same atoms of each slab alone, for up to three pairs of endings. The values are those of the pair with the highest work of separation less the cost of its two cuts, which is the potential's less what the bare slabs gain in DFT. Band edges are those of the unstrained bulk crystals in HSE06, plus any spin–orbit shift, lined up by the atoms' potentials in each slab's middle, and followed to the interface along any field there. The spin–orbit shifts of PbSe are HSE06's own, on that build. They're how far the whole zone's edges move, against the mean potential, when the coupling is turned on. The spin–orbit shifts of NbO₂ are from r²SCAN in VASP. A bare slab's levels follow its field only until a band edge reaches the Fermi level, but the dipole follows it all the way, as the joined cell's levels do.", "check_against_measurements": {"summary": "The valence offsets were compared with published measurements on 103 pairs, whatever face was measured, and the conduction offsets on 40, many of them derived from measured gaps. They were 0.91 and 0.93 eV off (root mean square). Half of the valence offsets were within 0.38 eV, but 19 missed by over 1 eV, and the worst by 3.9 eV. Sorted afterwards, those with a face that is said to be made neutral by a partly filled plane, or with a warning of a field, did no better than predicting no change, and those with a gap of over 6 eV were about 1.2 eV off. The work and the dipole are unchecked. About a fifth of the library was added after this comparison: most of its magnets, ordered alloys and semimetals, every crystal of over 24 atoms, and those with Pr, Nd or a noble gas.", "properties": {"valence offset": {"bar": "missed, with a mean error in a change of 0.92 eV, against a bar of 0.35 and 1.76 for predicting no change", "least_change_taken_as_resolved": "0.95 eV"}, "conduction offset": {"bar": "missed, with a mean error in a change of 0.70 eV, against a bar of 0.35 and 1.42 for predicting no change", "least_change_taken_as_resolved": "0.95 eV"}}}, "known_limit": "Our DFT code often warns that a k-mesh, which is shifted off Γ, lacks the crystal's symmetry. For 107 bulk crystals with that warning, the HSE06 gaps were within 0.1 eV of VASP's. Its effect on the slabs is untested.", "warnings": ["Only those faces of NbO₂ that have small cells were tried, so it may have one of lower energy.", "Nothing tests how far the two crystals would react in time, or whether this interface could be grown. Other faces, endings or oxygen contents can give very different values."], "caution": "Some of these results are doubtful; see the notes after them.", "substrate": {"formula": "PbSe", "space_group": "Fm-3m", "lattice_lengths_A": [6.145, 6.145, 6.145], "face": "(110)", "cells_in_the_ending": 1, "outer_planes_before_relaxing": "PbSe, PbSe at 2.2 Å", "on_the_relaxed_bare_face": "each element's outermost atom lies at a depth of 0.0 Å for Se and 0.1 Å for Pb", "hse06_gap_eV": 0.15, "r2scan_rvv10_gap_without_spin_orbit_coupling_eV": 0.57, "spin_orbit_coupling_included": true, "bare_ionisation_energy_eV": 4.67, "bare_electron_affinity_eV": 4.52}, "film": {"formula": "NbO2", "space_group": "I4_1/a", "lattice_lengths_A": [13.685, 13.685, 5.986], "face": "(100)", "cells_in_the_ending": 1, "outer_planes_before_relaxing": "O₄, Nb₈O₈ at 1.5 Å, O₄ at 3.0 Å", "on_the_relaxed_bare_face": "each element's outermost atom lies at a depth of 0.0 Å for O and 1.1 Å for Nb", "note": "The lattice lengths are the unstrained crystal's, and the bare levels the strained film's.", "hse06_gap_eV": 1.51, "r2scan_rvv10_gap_without_spin_orbit_coupling_eV": 0.72, "spin_orbit_coupling_included": true, "bare_ionisation_energy_eV": 5.21, "bare_electron_affinity_eV": 3.7}, "fit": "1 cell of NbO₂(100) on 3 of PbSe(110), with [001] along [001], in 80.1 Å² and 258 atoms; the film is strained by +2.7% and −4.8% in the plane and +0.4% along its normal", "values": {"valence_offset_eV": -0.62, "conduction_offset_eV": 0.74, "work_of_separation_J_per_m2": 0.69, "shortest_distance_across_A": 2.45, "interface_dipole_eV": -0.03, "alignment": "straddling (type I), with the lower conduction edge in PbSe and the higher valence edge in PbSe"}, "standard_errors": {}, "definitions": {"valence_offset_eV": "The film's valence edge less the substrate's.", "conduction_offset_eV": "The film's conduction edge less the substrate's.", "work_of_separation_J_per_m2": "The energy to part the interface into two relaxed slabs, with the film still strained.", "shortest_distance_across_A": "The shortest distance between an atom of the substrate and one of the film.", "interface_dipole_eV": "How far joining raises the film's levels against the substrate's, from where a common vacuum level puts them."}, "search": ["the learned potential PET-MAD, with D3's dispersion, relaxed 32 placings of 2 pairs of endings, and has a work of separation of 0.61 J/m² for this one", "PbSe ends, before relaxing and in one cell of its face, in PbSe, PbSe at 2.2 Å", "NbO₂ ends, before relaxing and in one cell of its face, in O₄, Nb₈O₈ at 1.5 Å, O₄ at 3.0 Å"], "other_endings": ["in the same DFT with NbO₂ ending in another arrangement of the same planes, which ranks 0.03 J/m² behind: valence offset −0.39 eV, conduction offset +0.97 eV, dipole +0.13 eV and work of separation 0.72 J/m², with a bare ionisation energy of 5.14 eV for NbO₂ and O–Pb nearest across (its joined cell's furthest atom, of O, moved 0.82 Å; less sure, for next to no gap in the joined cell, states deep in a bare slab's gap and a slab that may have changed form)"], "bonding": "shortest distance across 2.45 Å (O–Pb, the film's atom first); contacts within 1.17 times their covalent radii and 0.7 Å of both atoms' shortest: O–Pb 1.2 per nm² at 2.45 Å, Nb–Se 3.7 per nm² at 2.59–3.06 Å", "structure": {"cell_A": [[0.0, 6.145, 0.0], [-13.036, 0.0, 0.0], [0.0, 0.0, 64.0]], "symbols": "Pb Se Pb Se Pb Se Pb Se Pb Se Pb Se Pb Se Pb Se Pb Se Pb Se Pb Se Pb Se Pb Se Pb Se Pb Se Pb Se Pb Se Pb Se Pb Se Pb Se Pb Se Pb Se Pb Se Pb Se Pb Se Pb Se Pb Se Pb Se Pb Se Pb Se Pb Se Pb Se Pb Se O O O O Nb Nb O O Nb Nb O O Nb Nb O O O O Nb Nb O O O O O O O O Nb Nb O O O O Nb Nb O O Nb Nb O O Nb Nb O O O O O O O O Nb Nb O O Nb Nb O O Nb Nb O O O O Nb Nb O O O O O O O O Nb Nb O O O O Nb Nb O O Nb Nb O O Nb Nb O O O O O O O O Nb Nb Nb Nb O O O O Nb Nb O O O O Nb Nb O O O O O O O O Nb Nb O O O O Nb Nb O O Nb Nb O O Nb Nb O O O O O O O O Nb Nb O O Nb Nb O O Nb Nb O O O O Nb Nb O O O O O O O O Nb Nb O O O O Nb Nb O O Nb Nb O O Nb Nb O O O O", "substrate_atoms": 66, "positions_from_the_learned_potential_A": [[-8.69, 0.2, 6.93], [-8.69, 2.99, 6.89], [-6.52, 3.08, 8.83], [-6.52, 6.14, 8.86], [-8.69, 0.03, 11.24], [-8.69, 3.04, 11.24], [-6.52, 3.07, 13.32], [-6.52, 0.0, 13.32], [-8.69, 0.0, 15.49], [-8.69, 3.07, 15.49], [-6.52, 3.07, 17.67], [-6.52, 0.0, 17.67], [-8.69, 0.0, 19.84], [-8.69, 3.07, 19.84], [-6.52, 3.07, 22.01], [-6.52, 0.0, 22.01], [-8.66, 6.13, 24.1], [-8.48, 3.1, 24.36], [-6.61, 3.12, 26.59], [-6.58, 6.14, 26.71], [-8.72, 6.06, 28.61], [-8.74, 3.2, 28.77], [-4.34, 0.2, 6.93], [-4.35, 2.99, 6.89], [-2.18, 3.08, 8.83], [-2.17, 6.14, 8.86], [-4.34, 0.03, 11.24], [-4.34, 3.04, 11.24], [-2.17, 3.07, 13.32], [-2.17, 0.0, 13.32], [-4.35, 0.0, 15.49], [-4.35, 3.07, 15.49], [-2.17, 3.07, 17.67], [-2.17, 0.0, 17.67], [-4.35, 0.0, 19.84], [-4.35, 3.07, 19.84], [-2.17, 3.07, 22.01], [-2.17, 0.0, 22.01], [-4.33, 0.01, 24.11], [-4.44, 3.06, 24.08], [-2.2, 3.09, 26.35], [-2.19, 6.12, 26.14], [-4.22, 0.15, 28.47], [-3.64, 3.51, 29.08], [-13.03, 0.2, 6.93], [-0.0, 2.99, 6.89], [-10.87, 3.08, 8.83], [-10.86, 6.14, 8.86], [-13.03, 0.03, 11.24], [-13.03, 3.04, 11.24], [-10.86, 3.07, 13.32], [-10.86, 0.0, 13.32], [0.0, 0.0, 15.49], [0.0, 3.07, 15.49], [-10.86, 3.07, 17.67], [-10.86, 0.0, 17.67], [0.0, 0.0, 19.84], [0.0, 3.07, 19.84], [-10.86, 3.07, 22.01], [-10.86, 0.0, 22.01], [-0.05, 6.14, 24.13], [-13.01, 3.08, 24.16], [-10.92, 3.04, 26.53], [-10.75, 6.11, 26.59], [-0.07, 0.01, 28.3], [-0.12, 2.92, 28.16], [-2.3, 0.19, 57.11], [-8.79, 0.21, 57.11], [-2.32, 3.31, 57.1], [-8.82, 3.33, 57.08], [-12.08, 0.45, 55.67], [-5.51, 0.43, 55.62], [-10.74, 4.8, 55.73], [-4.1, 1.9, 55.82], [-2.06, 1.65, 55.89], [-8.75, 4.8, 55.99], [-6.7, 1.93, 56.35], [-0.21, 4.86, 56.01], [-2.23, 4.76, 56.02], [-8.65, 1.69, 55.9], [-6.71, 4.86, 55.99], [-0.16, 1.99, 56.46], [-10.65, 1.92, 55.84], [-4.21, 4.79, 55.71], [-5.52, 3.26, 55.38], [-12.06, 3.29, 55.41], [-1.96, 3.29, 54.52], [-8.51, 3.3, 54.52], [-2.26, 0.31, 54.41], [-8.78, 0.32, 54.47], [-12.14, 0.12, 53.83], [-5.62, 0.08, 53.8], [-12.23, 3.36, 53.57], [-5.73, 3.38, 53.55], [-8.44, 3.34, 52.5], [-1.94, 3.32, 52.51], [-3.49, 4.64, 52.46], [-10.01, 2.02, 52.51], [-7.5, 1.65, 52.38], [-0.97, 4.99, 52.32], [-11.92, 1.58, 52.31], [-5.4, 5.07, 52.21], [-7.5, 5.02, 52.32], [-0.96, 1.66, 52.36], [-11.91, 5.07, 52.24], [-5.42, 1.59, 52.32], [-3.51, 2.02, 52.5], [-10.0, 4.65, 52.49], [-2.51, 0.26, 52.29], [-9.05, 0.26, 52.26], [-11.98, 3.31, 50.98], [-5.59, 3.32, 50.97], [-12.17, 0.26, 50.79], [-5.64, 0.3, 50.79], [-8.74, 3.33, 50.49], [-2.26, 3.29, 50.49], [-8.97, 0.29, 50.31], [-2.33, 0.28, 50.32], [-5.52, 3.48, 49.04], [-11.87, 3.32, 49.06], [-4.36, 1.71, 48.93], [-10.9, 5.08, 48.88], [-9.01, 4.64, 48.95], [-2.48, 1.98, 48.96], [-0.35, 4.77, 48.94], [-6.93, 1.87, 48.91], [-8.91, 2.0, 48.96], [-2.34, 4.62, 48.97], [-0.4, 1.95, 48.93], [-7.04, 4.86, 48.95], [-4.2, 5.12, 48.88], [-10.83, 1.56, 48.82], [-12.37, 0.33, 48.71], [-5.73, 0.2, 48.71], [-8.8, 0.23, 47.61], [-2.16, 0.3, 47.63], [-8.88, 3.37, 47.39], [-2.39, 3.33, 47.41], [-5.53, 3.29, 47.03], [-12.04, 3.34, 47.0], [-5.63, 0.28, 46.8], [-12.29, 0.22, 46.78], [-2.01, 0.2, 45.7], [-8.68, 0.32, 45.7], [-10.21, 1.53, 45.54], [-3.56, 5.07, 45.57], [-1.0, 4.72, 45.48], [-7.38, 1.82, 45.46], [-5.5, 4.66, 45.46], [-12.05, 2.04, 45.43], [-1.03, 1.9, 45.46], [-7.48, 4.78, 45.5], [-5.41, 2.03, 45.45], [-11.94, 4.68, 45.45], [-10.06, 4.96, 45.49], [-3.51, 1.58, 45.53], [-8.92, 3.19, 45.37], [-2.57, 3.32, 45.34], [-5.46, 0.23, 44.1], [-12.11, 0.24, 44.09], [-5.65, 3.33, 43.91], [-12.15, 3.37, 43.92], [-2.22, 0.26, 43.62], [-8.78, 0.21, 43.61], [-2.45, 3.36, 43.43], [-8.85, 3.35, 43.45], [-12.03, 0.41, 42.17], [-5.35, 0.25, 42.19], [-2.5, 1.57, 42.08], [-9.0, 5.06, 42.09], [-10.88, 4.78, 42.05], [-4.38, 2.01, 42.0], [-6.87, 1.7, 42.07], [-0.41, 4.94, 42.04], [-2.39, 5.07, 42.08], [-8.86, 1.55, 42.1], [-6.91, 5.02, 42.06], [-0.52, 1.79, 42.08], [-10.72, 2.05, 42.01], [-4.31, 4.63, 41.95], [-5.86, 3.4, 41.84], [-12.25, 3.27, 41.83], [-2.28, 3.3, 40.73], [-8.68, 3.37, 40.75], [-2.36, 0.29, 40.52], [-8.9, 0.26, 40.54], [-12.05, 0.21, 40.15], [-5.52, 0.27, 40.13], [-12.15, 3.35, 39.93], [-5.78, 3.29, 39.9], [-8.53, 3.28, 38.82], [-2.16, 3.39, 38.83], [-3.69, 4.6, 38.66], [-10.08, 2.0, 38.69], [-7.52, 1.65, 38.6], [-0.87, 4.9, 38.58], [-12.02, 1.59, 38.59], [-5.54, 5.11, 38.56], [-7.55, 4.97, 38.59], [-0.97, 1.71, 38.62], [-11.92, 5.1, 38.58], [-5.42, 1.6, 38.57], [-3.55, 1.89, 38.62], [-10.03, 4.65, 38.66], [-2.4, 0.12, 38.49], [-9.09, 0.25, 38.47], [-11.98, 3.31, 37.23], [-5.59, 3.32, 37.22], [-12.17, 0.26, 37.04], [-5.64, 0.3, 37.04], [-8.74, 3.33, 36.75], [-2.26, 3.29, 36.74], [-8.97, 0.29, 36.56], [-2.33, 0.28, 36.57], [-5.35, 3.33, 35.28], [-11.86, 3.33, 35.29], [-4.37, 1.59, 35.16], [-10.91, 5.09, 35.05], [-9.0, 4.63, 35.2], [-2.47, 2.01, 35.23], [-0.39, 4.71, 35.15], [-6.92, 1.89, 35.15], [-9.0, 2.03, 35.21], [-2.47, 4.63, 35.23], [-0.39, 1.95, 35.13], [-6.92, 4.78, 35.19], [-4.37, 5.07, 35.21], [-10.91, 1.57, 35.02], [-12.47, 0.26, 35.09], [-5.91, 0.26, 35.03], [-8.85, 0.25, 33.97], [-2.24, 0.25, 34.01], [-8.72, 3.33, 33.6], [-2.41, 3.33, 33.58], [-5.49, 3.35, 33.26], [-11.96, 3.34, 33.14], [-5.5, 0.23, 33.1], [-12.76, 0.26, 33.0], [-1.81, 0.26, 32.19], [-9.04, 0.24, 32.13], [-9.87, 1.94, 31.54], [-3.38, 5.15, 31.82], [-0.99, 4.79, 31.45], [-7.48, 1.56, 31.91], [-5.35, 4.76, 31.71], [-11.87, 1.75, 31.72], [-1.0, 1.88, 31.46], [-7.48, 5.06, 31.85], [-5.37, 1.85, 31.74], [-11.86, 4.87, 31.78], [-9.87, 4.69, 31.52], [-3.38, 1.52, 31.76], [-8.28, 3.3, 31.57], [-2.54, 3.34, 31.6], [-5.44, 0.27, 30.51], [-12.02, 0.25, 30.44], [-6.33, 3.29, 30.73], [-11.84, 3.33, 30.62]], "relaxed_positions_A": [[-8.69, 0.2, 6.93], [-8.69, 2.99, 6.89], [-6.52, 3.08, 8.83], [-6.52, 6.14, 8.86], [-8.69, 0.03, 11.24], [-8.69, 3.04, 11.24], [-6.52, 3.07, 13.32], [-6.52, 0.0, 13.32], [-8.69, 0.0, 15.49], [-8.69, 3.07, 15.49], [-6.52, 3.07, 17.67], [-6.52, 0.0, 17.67], [-8.69, 0.0, 19.84], [-8.69, 3.07, 19.84], [-6.52, 3.07, 22.01], [-6.52, 0.0, 22.01], [-8.67, 6.14, 24.29], [-8.55, 3.05, 24.32], [-6.54, 3.09, 26.43], [-6.57, 6.13, 26.52], [-8.66, 6.12, 28.42], [-8.67, 3.19, 28.76], [-4.34, 0.2, 6.93], [-4.35, 2.99, 6.89], [-2.18, 3.08, 8.83], [-2.17, 6.14, 8.86], [-4.34, 0.03, 11.24], [-4.34, 3.04, 11.24], [-2.17, 3.07, 13.32], [-2.17, 0.0, 13.32], [-4.35, 0.0, 15.49], [-4.35, 3.07, 15.49], [-2.17, 3.07, 17.67], [-2.17, 0.0, 17.67], [-4.35, 0.0, 19.84], [-4.35, 3.07, 19.84], [-2.17, 3.07, 22.01], [-2.17, 0.0, 22.01], [-4.41, -0.0, 24.11], [-4.45, 3.06, 24.1], [-2.17, 3.08, 26.24], [-2.19, 6.06, 26.11], [-3.68, 0.48, 28.66], [-3.71, 3.66, 29.25], [-13.03, 0.2, 6.93], [-0.0, 2.99, 6.89], [-10.87, 3.08, 8.83], [-10.86, 6.14, 8.86], [-13.03, 0.03, 11.24], [-13.03, 3.04, 11.24], [-10.86, 3.07, 13.32], [-10.86, 0.0, 13.32], [0.0, 0.0, 15.49], [0.0, 3.07, 15.49], [-10.86, 3.07, 17.67], [-10.86, 0.0, 17.67], [0.0, 0.0, 19.84], [0.0, 3.07, 19.84], [-10.86, 3.07, 22.01], [-10.86, 0.0, 22.01], [0.03, 6.14, 24.12], [-13.03, 3.06, 24.19], [-10.95, 3.02, 26.61], [-10.77, 6.13, 26.51], [-0.37, -0.06, 28.42], [-0.23, 2.86, 28.19], [-2.26, 0.19, 57.05], [-8.76, 0.21, 57.05], [-2.29, 3.31, 57.04], [-8.79, 3.33, 57.02], [-12.05, 0.45, 55.61], [-5.48, 0.43, 55.56], [-10.7, 4.8, 55.67], [-4.06, 1.9, 55.75], [-2.03, 1.65, 55.83], [-8.71, 4.8, 55.93], [-6.67, 1.94, 56.29], [-0.18, 4.87, 55.95], [-2.2, 4.76, 55.95], [-8.62, 1.69, 55.83], [-6.68, 4.86, 55.92], [-0.13, 1.99, 56.39], [-10.62, 1.92, 55.78], [-4.17, 4.79, 55.64], [-5.48, 3.26, 55.32], [-12.03, 3.29, 55.35], [-1.93, 3.29, 54.46], [-8.47, 3.3, 54.45], [-2.23, 0.31, 54.35], [-8.75, 0.32, 54.4], [-12.11, 0.12, 53.76], [-5.58, 0.08, 53.74], [-12.2, 3.37, 53.5], [-5.69, 3.38, 53.49], [-8.4, 3.34, 52.43], [-1.9, 3.33, 52.44], [-3.46, 4.64, 52.4], [-9.97, 2.02, 52.44], [-7.46, 1.65, 52.32], [-0.94, 4.99, 52.25], [-11.89, 1.58, 52.25], [-5.36, 5.07, 52.15], [-7.47, 5.02, 52.25], [-0.93, 1.66, 52.3], [-11.88, 5.07, 52.18], [-5.38, 1.59, 52.26], [-3.47, 2.02, 52.43], [-9.97, 4.65, 52.43], [-2.48, 0.26, 52.23], [-9.02, 0.27, 52.2], [-11.95, 3.31, 50.92], [-5.56, 3.32, 50.9], [-12.13, 0.26, 50.72], [-5.6, 0.3, 50.73], [-8.7, 3.33, 50.43], [-2.23, 3.29, 50.42], [-8.93, 0.29, 50.24], [-2.3, 0.28, 50.26], [-5.48, 3.48, 48.98], [-11.83, 3.32, 49.0], [-4.32, 1.71, 48.86], [-10.86, 5.08, 48.82], [-8.98, 4.64, 48.89], [-2.45, 1.98, 48.9], [-0.31, 4.77, 48.88], [-6.9, 1.87, 48.85], [-8.87, 2.0, 48.89], [-2.31, 4.62, 48.91], [-0.36, 1.95, 48.87], [-7.0, 4.86, 48.89], [-4.17, 5.12, 48.82], [-10.79, 1.56, 48.76], [-12.34, 0.33, 48.65], [-5.7, 0.2, 48.64], [-8.76, 0.23, 47.54], [-2.13, 0.3, 47.56], [-8.84, 3.37, 47.33], [-2.35, 3.33, 47.35], [-5.5, 3.29, 46.96], [-12.0, 3.34, 46.94], [-5.6, 0.28, 46.74], [-12.26, 0.22, 46.71], [-1.98, 0.21, 45.63], [-8.64, 0.32, 45.64], [-10.18, 1.53, 45.48], [-3.52, 5.07, 45.5], [-0.97, 4.72, 45.42], [-7.35, 1.83, 45.39], [-5.46, 4.67, 45.4], [-12.02, 2.04, 45.37], [-1.0, 1.9, 45.4], [-7.45, 4.78, 45.43], [-5.37, 2.03, 45.39], [-11.91, 4.68, 45.38], [-10.03, 4.96, 45.43], [-3.48, 1.58, 45.47], [-8.88, 3.19, 45.3], [-2.54, 3.32, 45.28], [-5.43, 0.23, 44.04], [-12.07, 0.25, 44.03], [-5.62, 3.33, 43.85], [-12.12, 3.37, 43.85], [-2.19, 0.26, 43.56], [-8.74, 0.22, 43.55], [-2.42, 3.36, 43.37], [-8.82, 3.35, 43.38], [-12.0, 0.41, 42.11], [-5.31, 0.25, 42.13], [-2.46, 1.57, 42.02], [-8.97, 5.06, 42.02], [-10.84, 4.78, 41.99], [-4.34, 2.01, 41.94], [-6.83, 1.7, 42.0], [-0.38, 4.94, 41.98], [-2.35, 5.08, 42.02], [-8.83, 1.55, 42.04], [-6.88, 5.02, 41.99], [-0.48, 1.79, 42.01], [-10.68, 2.05, 41.94], [-4.27, 4.63, 41.89], [-5.82, 3.4, 41.78], [-12.22, 3.27, 41.77], [-2.24, 3.3, 40.67], [-8.64, 3.37, 40.69], [-2.33, 0.29, 40.45], [-8.87, 0.26, 40.47], [-12.02, 0.21, 40.09], [-5.48, 0.27, 40.06], [-12.11, 3.36, 39.86], [-5.74, 3.3, 39.84], [-8.5, 3.28, 38.76], [-2.12, 3.39, 38.76], [-3.66, 4.6, 38.6], [-10.04, 2.0, 38.63], [-7.49, 1.65, 38.54], [-0.83, 4.9, 38.52], [-11.98, 1.59, 38.52], [-5.5, 5.11, 38.5], [-7.51, 4.97, 38.52], [-0.93, 1.71, 38.56], [-11.89, 5.1, 38.52], [-5.39, 1.61, 38.51], [-3.51, 1.89, 38.56], [-10.0, 4.65, 38.59], [-2.36, 0.12, 38.43], [-9.05, 0.25, 38.41], [-11.95, 3.31, 37.17], [-5.56, 3.32, 37.16], [-12.13, 0.26, 36.98], [-5.6, 0.3, 36.98], [-8.7, 3.33, 36.68], [-2.23, 3.29, 36.68], [-8.93, 0.29, 36.5], [-2.3, 0.28, 36.51], [-5.32, 3.33, 35.23], [-11.81, 3.33, 35.25], [-4.35, 1.59, 35.12], [-10.9, 5.09, 35.0], [-8.97, 4.61, 35.13], [-2.45, 2.04, 35.14], [-0.37, 4.71, 35.12], [-6.91, 1.89, 35.08], [-8.97, 2.05, 35.12], [-2.45, 4.61, 35.15], [-0.36, 1.97, 35.1], [-6.91, 4.78, 35.12], [-4.34, 5.08, 35.15], [-10.9, 1.57, 34.97], [-12.49, 0.26, 35.06], [-5.88, 0.25, 34.98], [-8.77, 0.24, 33.88], [-2.13, 0.26, 33.91], [-8.72, 3.34, 33.51], [-2.33, 3.34, 33.53], [-5.44, 3.37, 33.19], [-11.85, 3.34, 33.09], [-5.5, 0.25, 33.07], [-12.65, 0.28, 32.99], [-1.73, 0.28, 32.08], [-8.95, 0.23, 32.07], [-9.82, 1.91, 31.44], [-3.35, 5.12, 31.9], [-0.9, 4.76, 31.5], [-7.43, 1.56, 31.84], [-5.29, 4.78, 31.61], [-11.82, 1.82, 31.64], [-0.9, 1.95, 31.52], [-7.41, 5.08, 31.71], [-5.34, 1.83, 31.7], [-11.79, 4.88, 31.72], [-9.82, 4.7, 31.43], [-3.35, 1.58, 31.81], [-8.25, 3.31, 31.46], [-2.48, 3.36, 31.52], [-5.3, 0.3, 30.49], [-11.92, 0.26, 30.46], [-6.29, 3.28, 30.71], [-11.79, 3.36, 30.55]], "largest_force_eV_per_A": 0.064}, "notes_on_the_results": {"warnings": ["Spin–orbit coupling may close or invert PbSe's gap, so its edges may be out by a few tenths of an eV.", "Alone, the slab of NbO₂ has states deep in its gap, as a face that isn't fully reconstructed does. Its bare levels, the dipole and the work may therefore be far from a real surface's, and so may the line-up where the crystals hardly bond.", "The joined cell has next to no gap in r²SCAN, so the offsets depend on how the states there are filled.", "In the joined cell, through much of the slab of NbO₂, some distances between neighbours have changed by about 0.4 Å beyond any strain, so it may no longer have the structure that is named.", "The comparison with measurements had no search of the whole zone, and took every spin–orbit shift from r²SCAN, so it doesn't test how the edges of PbSe are found here."]}, "run_times": ["structure search with the learned potential PET-MAD and D3 (258 atoms): 1,305 s on 16 vCPUs (AMD EPYC).", "r²SCAN+rVV10 potentials and edges of a bulk crystal in our DFT code, 2 runs (2 to 48 atoms): 4 to 22 s each on 16 vCPUs (AMD EPYC).", "HSE06 band edges of a bulk crystal in our DFT code (2 atoms): 6 s on 16 vCPUs (AMD EPYC).", "HSE06 band edges of a bulk crystal in our DFT code (48 atoms): 22 s on 60 vCPUs (AMD EPYC).", "r²SCAN+rVV10 relaxation of a slab in our DFT code, 3 runs (258 atoms): 1,313 to 3,700 s each on 60 vCPUs (AMD EPYC, Intel Xeon).", "r²SCAN+rVV10 single point of a slab in our DFT code, 2 runs (258 atoms): 232 to 464 s each on 60 vCPUs (Intel Xeon).", "r²SCAN+rVV10 relaxation of a slab in our DFT code, 3 runs (66 to 192 atoms): 98 to 1,030 s each on 16 vCPUs (AMD EPYC).", "r²SCAN+rVV10 single point of a slab in our DFT code, 3 runs (66 to 192 atoms): 71 to 237 s each on 16 vCPUs (AMD EPYC, Intel Xeon).", "HSE06 band edges of PbSe, at listed points and over the zone, in our DFT code (2 atoms): 9 s on 16 vCPUs (Intel Xeon).", "HSE06 band edges of PbSe over the zone, without and with spin–orbit coupling, each started from r²SCAN, in our DFT code (2 atoms): 41 s on 16 vCPUs (Intel Xeon).", "HSE06 band edges of NbO₂, at listed points and over the zone, in our DFT code (48 atoms): 81 s on 16 vCPUs (AMD EPYC)."]}